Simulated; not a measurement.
{"material": "P6₃/mmc Sm(0001) on F-43m InAs(110)", "family": "metals on semiconductors and insulators", "design": {"substrate": "InAs", "film": "Sm", "fit": 1}, "method": "One abrupt interface between two stoichiometric slabs in vacuum, at 0 K, with the film strained to the substrate. Indices are on the axes of each space group's standard setting. Each crystal was relaxed beforehand in r²SCAN+rVV10 in VASP. The learned potential PET-MAD ranked its faces and endings, and with D3 chose the arrangement, and but for magnetic metals and some other magnets set the film's thinning and inner displacements and each slab's far face, which DFT holds as they are. r²SCAN+rVV10 in our DFT code (PAW, 480 eV, dipole correction) relaxed up to 6 Å on each side of the interface, and the same atoms of each slab alone, for up to three pairs of endings. The values are those of the pair with the highest work of separation less the cost of its two cuts, which is the potential's less what the bare slabs gain in DFT. Band edges are those of the unstrained bulk crystals in HSE06, plus any spin–orbit shift from r²SCAN in VASP, lined up by the atoms' potentials in each slab's middle, and followed to the interface along any field there.", "check_against_measurements": {"summary": "The barriers were compared with published measurements on 249 pairs, whatever face was measured and with a pair's two barriers related by its measured gap, and were 0.45 eV off for electrons and 0.53 for holes (root mean square), with the largest misses on wide gaps. Their differences between two substrates under one metal beat predicting none, though for electrons only narrowly without the gaps of over 5 eV, but those between two metals on one substrate didn't: they were 0.44 eV off against 0.38, though 70% of those measured at 0.2 eV or more had the right sign. The works were compared with those of 62 pairs, mostly from liquid drops on ceramics or glass and then raised by 28% (the median by which the solid metals' calculated surface energies exceed their liquids' measured surface tensions), and were 0.76 J/m² too high on average, most of all on nitrides, SiC and diamond, and their differences were worse than predicting none (1.04 against 0.54 J/m²). The dipole is unchecked. Where two metals' barriers were calculated to differ by 0.65 eV or more, the measured difference was typically a third of that, so a ranking of metals is the calculation's, and may not hold in real contacts. The 25 electron barriers that were calculated at 0.6 eV or less, with 1.5 eV or more for holes, were 0.5 eV too low on average. About a fifth of the library was added after this comparison: most of its magnets, ordered alloys and semimetals, every crystal of over 24 atoms, and those with Pr, Nd or a noble gas. Eleven electron barriers with those metals, seven of them Cr's, were then 0.77 eV off, or 0.43 without Cr on BN, which was 2.2 eV too low. Three more were stopped unfinished.", "properties": {"electron barrier": {"bar": "missed, with an error in a change of substrate of 0.63 eV, against a bar of 0.40 and 1.31 for predicting no change", "least_change_taken_as_resolved": "0.65 eV"}, "hole barrier": {"bar": "missed, with an error in a change of substrate of 0.80 eV, against a bar of 0.40 and 1.71 for predicting no change", "least_change_taken_as_resolved": "0.8 eV"}}, "failed": {"a barrier's change between two metals on one substrate": "an error of 0.44 eV, against a bar of 0.40 and 0.38 for predicting no change", "work of separation": "an error in a change of 1.04 J/m², against a bar of 0.45 and 0.54 for predicting no change"}}, "known_limit": "Against measurements of liquid metals on crystals with a gap, this method's works of separation did worse than predicting no change. They are those of ideal, clean faces, and can be many times the measured ones, above all on diamond, SiC and nitrides. Where our DFT code holds a lanthanide's 4f shell in the core, it uses pslibrary's PAW files with an added f projector. That projector was set by agreement with VASP, so a repeat in VASP isn't wholly independent. Our DFT code often warns that a k-mesh, which is shifted off Γ, lacks the crystal's symmetry. For 107 bulk crystals with that warning, the HSE06 gaps were within 0.1 eV of VASP's. Its effect on the slabs is untested.", "warnings": ["The 4f electrons of Sm are held in the core, as for a trivalent atom, by pslibrary's PAW files with an added f projector that was set by agreement with VASP.", "Nothing tests how far the two crystals would react in time, or whether this interface could be grown. Other faces, endings or oxygen contents can give very different values."], "caution": "Some of these results are doubtful; see the notes after them.", "substrate": {"formula": "InAs", "space_group": "F-43m", "lattice_lengths_A": [6.088, 6.088, 6.088], "face": "(110)", "cells_in_the_ending": 1, "outer_planes_before_relaxing": "InAs, InAs at 2.2 Å", "on_the_relaxed_bare_face": "each element's outermost atom lies at a depth of 0.0 Å for As and 0.7 Å for In", "hse06_gap_eV": 0.29, "r2scan_rvv10_gap_without_spin_orbit_coupling_eV": 0.12, "spin_orbit_coupling_included": true, "bare_ionisation_energy_eV": 5.13, "bare_electron_affinity_eV": 4.83}, "film": {"formula": "Sm", "space_group": "P6_3/mmc", "lattice_lengths_A": [3.631, 3.631, 11.685], "face": "(0001)", "cells_in_the_ending": 1, "outer_planes_before_relaxing": "Sm, Sm at 2.9 Å", "note": "The lattice lengths are the unstrained crystal's, and the bare levels the strained film's.", "bare_work_function_eV": 3.41}, "fit": "12 cells of Sm(0001) on 5 of InAs(110), with [1-210] along [1-11], in 131.0 Å² and 158 atoms; the film is strained by −1.2% and −3.2% in the plane and +1.5% along its normal", "values": {"electron_barrier_eV": -0.6, "hole_barrier_eV": 0.9, "work_of_separation_J_per_m2": 2.27, "shortest_distance_across_A": 2.81, "interface_dipole_eV": -0.82}, "standard_errors": {"electron_barrier_eV": 0.6, "hole_barrier_eV": 0.6, "interface_dipole_eV": 0.6}, "definitions": {"electron_barrier_eV": "The substrate's conduction edge less the Fermi level.", "hole_barrier_eV": "The Fermi level less the substrate's valence edge.", "work_of_separation_J_per_m2": "The energy to part the interface into two relaxed slabs, with the film still strained.", "shortest_distance_across_A": "The shortest distance between an atom of the substrate and one of the film.", "interface_dipole_eV": "How far joining raises the film's levels against the substrate's, from where a common vacuum level puts them.", "standard_errors": "Rough allowances for tied endings, a field in a slab, charge in r²SCAN's bands or a semimetal's gap on the k-mesh. They aren't statistical, and leave out the method's own error."}, "search": ["the learned potential PET-MAD, with D3's dispersion, relaxed 32 placings, and has a work of separation of 2.14 J/m² for this one", "InAs ends, before relaxing and in one cell of its face, in InAs, InAs at 2.2 Å", "Sm ends, before relaxing and in one cell of its face, in Sm, Sm at 2.9 Å", "the potential has no spin, and was given Y in place of Sm"], "other_endings": [], "bonding": "shortest distance across 2.81 Å (Sm–As, the film's atom first); contacts within 1.17 times their covalent radii and 0.7 Å of both atoms' shortest: Sm–As 16.0 per nm² at 2.81–3.27 Å, Sm–In 15.3 per nm² at 2.99–3.59 Å", "structure": {"cell_A": [[-8.609, 6.088, 0.0], [-4.305, -12.175, 0.0], [0.0, 0.0, 46.08]], "symbols": "In As In As In As In As In As In As In As In As In As In As In As In As In As In As In As In As In As In As In As In As In As In As In As In As In As In As In As In As In As In As In As In As In As In As In As In As In As In As In As In As In As In As In As In As In As In As In As In As In As In As In As In As In As In As In As Sm Sm Sm Sm Sm Sm Sm Sm Sm Sm Sm Sm Sm Sm Sm Sm Sm Sm Sm Sm Sm Sm Sm Sm Sm Sm Sm Sm Sm Sm Sm Sm Sm Sm Sm Sm Sm Sm Sm Sm Sm Sm Sm Sm Sm Sm Sm Sm", "substrate_atoms": 110, "positions_from_the_learned_potential_A": [[-8.61, -5.65, 7.38], [-6.45, -4.37, 6.65], [-6.45, -3.05, 8.96], [-8.6, -1.53, 9.08], [-8.61, -6.07, 11.23], [-6.45, -4.53, 11.17], [-6.46, -3.04, 13.35], [-8.61, -1.52, 13.35], [-4.3, -0.0, 15.5], [-6.46, -4.57, 15.5], [-6.46, -3.04, 17.66], [-4.3, -1.52, 17.66], [-8.61, -6.09, 19.81], [-6.46, -4.57, 19.81], [-6.46, -3.04, 21.96], [-8.61, -1.52, 21.96], [-8.61, -6.13, 24.1], [-6.47, -4.62, 24.12], [-6.39, -3.23, 26.33], [-8.54, -1.66, 26.18], [-9.57, -6.51, 28.54], [-5.86, -4.58, 28.62], [-8.61, 0.43, 7.38], [-6.45, 1.72, 6.65], [-6.45, 3.03, 8.96], [-8.6, 4.55, 9.08], [-8.61, 0.02, 11.23], [-6.45, 1.55, 11.17], [-6.46, 3.04, 13.35], [-8.61, 4.57, 13.35], [-8.61, -6.09, 15.5], [-6.46, 1.52, 15.5], [-6.46, 3.04, 17.66], [-8.61, -7.61, 17.66], [-8.61, 0.0, 19.81], [-6.46, 1.52, 19.81], [-6.46, 3.04, 21.96], [-8.61, 4.57, 21.96], [-8.63, -0.01, 24.1], [-6.49, 1.5, 24.1], [-6.5, 2.98, 26.24], [-8.52, 4.71, 26.11], [-9.01, -0.53, 28.46], [-6.67, 1.48, 28.49], [-4.3, -5.65, 7.38], [-2.15, -4.37, 6.65], [-2.14, -3.05, 8.96], [-4.3, -1.53, 9.08], [-4.3, -6.07, 11.23], [-2.15, -4.53, 11.17], [-2.15, -3.04, 13.35], [-4.3, -1.52, 13.35], [-0.0, -0.0, 15.5], [-2.15, -4.57, 15.5], [-2.15, -3.04, 17.66], [-8.61, 4.57, 17.66], [-4.3, -6.09, 19.81], [-2.15, -4.57, 19.81], [-2.15, -3.04, 21.96], [-4.3, -1.52, 21.96], [-4.28, -6.05, 24.07], [-2.13, -4.52, 24.25], [-2.08, -2.85, 26.35], [-4.36, -1.57, 26.11], [-3.68, -6.51, 28.51], [-1.75, -2.69, 29.04], [-4.3, 0.43, 7.38], [-6.45, -10.45, 6.65], [-6.45, -9.14, 8.96], [-8.6, -7.62, 9.08], [-4.3, 0.02, 11.23], [-6.45, -10.62, 11.17], [-6.46, -9.13, 13.35], [-8.61, -7.61, 13.35], [-4.3, -6.09, 15.5], [-2.15, 1.52, 15.5], [-6.46, -9.13, 17.66], [-4.3, -7.61, 17.66], [-4.3, 0.0, 19.81], [-2.15, 1.52, 19.81], [-6.46, -9.13, 21.96], [-8.61, -7.61, 21.96], [-4.32, 0.05, 24.03], [-6.49, -10.59, 24.16], [-6.49, -9.08, 26.33], [-8.69, -7.59, 26.32], [-4.54, -0.26, 28.33], [-2.4, 1.5, 28.5], [-4.3, -11.74, 7.38], [-10.76, -4.37, 6.65], [-10.75, -3.05, 8.96], [-4.3, -7.62, 9.08], [-4.3, -12.15, 11.23], [-10.76, -4.53, 11.17], [-10.76, -3.04, 13.35], [-4.3, -7.61, 13.35], [-8.61, -0.0, 15.5], [-10.76, -4.57, 15.5], [-10.76, -3.04, 17.66], [-8.61, -1.52, 17.66], [0.0, 0.0, 19.81], [-10.76, -4.57, 19.81], [-10.76, -3.04, 21.96], [-4.3, -7.61, 21.96], [-4.33, -12.08, 23.98], [-10.74, -4.61, 24.07], [-10.78, -3.05, 26.14], [-4.3, -7.59, 26.21], [-12.77, -6.13, 28.36], [-10.91, -3.68, 28.74], [-9.01, -5.55, 39.43], [-8.19, -7.43, 36.6], [-10.28, -7.38, 33.69], [-8.11, -7.2, 31.11], [-8.65, -2.0, 39.43], [-7.83, -3.87, 36.6], [-9.85, -3.78, 33.64], [-8.08, -3.78, 30.1], [-8.29, 1.56, 39.43], [-7.47, -0.32, 36.6], [-9.43, -0.21, 33.75], [-7.09, -0.28, 30.85], [-7.94, 5.11, 39.43], [-7.11, 3.23, 36.6], [-9.22, 3.47, 33.6], [-7.54, 3.46, 30.28], [-11.88, -3.52, 39.43], [-11.06, -5.4, 36.6], [-4.56, -11.3, 33.64], [-11.09, -5.47, 30.96], [-2.91, -6.05, 39.43], [-10.7, -1.85, 36.6], [-4.11, -7.8, 33.67], [-10.63, -1.79, 30.88], [-2.55, -2.5, 39.43], [-1.73, -4.38, 36.6], [-3.71, -4.19, 33.69], [-1.68, -4.67, 30.87], [-2.2, 1.05, 39.43], [-1.38, -0.83, 36.6], [-3.67, -0.64, 33.56], [-1.74, -0.49, 30.8], [-6.14, -7.58, 39.43], [-5.32, -9.45, 36.6], [-7.27, -9.29, 33.61], [-5.05, -9.29, 30.32], [-5.78, -4.02, 39.43], [-4.96, -5.9, 36.6], [-7.08, -5.73, 33.83], [-5.1, -5.79, 31.12], [-5.42, -0.47, 39.43], [-4.6, -2.35, 36.6], [-6.66, -2.37, 33.47], [-4.43, -2.66, 30.35], [-5.07, 3.08, 39.43], [-4.24, 1.2, 36.6], [-6.37, 1.46, 33.62], [-4.38, 1.74, 30.68]], "relaxed_positions_A": [[-8.61, -5.65, 7.38], [-6.45, -4.37, 6.65], [-6.45, -3.05, 8.96], [-8.6, -1.53, 9.08], [-8.61, -6.07, 11.23], [-6.45, -4.53, 11.17], [-6.46, -3.04, 13.35], [-8.61, -1.52, 13.35], [-4.3, 0.0, 15.5], [-6.46, -4.57, 15.5], [-6.46, -3.04, 17.66], [-4.3, -1.52, 17.66], [-8.61, -6.09, 19.81], [-6.46, -4.57, 19.81], [-6.46, -3.04, 21.96], [-8.61, -1.52, 21.96], [-8.58, -6.09, 24.11], [-6.44, -4.56, 24.14], [-6.42, -3.07, 26.35], [-8.61, -1.55, 26.27], [-9.63, -7.06, 28.76], [-5.79, -4.62, 28.49], [-8.61, 0.43, 7.38], [-6.45, 1.72, 6.65], [-6.45, 3.03, 8.96], [-8.6, 4.55, 9.08], [-8.61, 0.02, 11.23], [-6.45, 1.55, 11.17], [-6.46, 3.04, 13.35], [-8.61, 4.57, 13.35], [-8.61, -6.09, 15.5], [-6.46, 1.52, 15.5], [-6.46, 3.04, 17.66], [-8.61, -7.61, 17.66], [-8.61, 0.0, 19.81], [-6.46, 1.52, 19.81], [-6.46, 3.04, 21.96], [-8.61, 4.57, 21.96], [-8.69, -0.02, 24.12], [-6.54, 1.51, 24.08], [-6.55, 2.96, 26.25], [-8.52, 4.75, 26.27], [-8.83, -0.55, 28.7], [-6.41, 1.56, 28.52], [-4.3, -5.65, 7.38], [-2.15, -4.37, 6.65], [-2.14, -3.05, 8.96], [-4.3, -1.53, 9.08], [-4.3, -6.07, 11.23], [-2.15, -4.53, 11.17], [-2.15, -3.04, 13.35], [-4.3, -1.52, 13.35], [0.0, 0.0, 15.5], [-2.15, -4.57, 15.5], [-2.15, -3.04, 17.66], [-8.61, 4.57, 17.66], [-4.3, -6.09, 19.81], [-2.15, -4.57, 19.81], [-2.15, -3.04, 21.96], [-4.3, -1.52, 21.96], [-4.28, -6.06, 24.13], [-2.16, -4.48, 24.25], [-2.13, -2.79, 26.36], [-4.37, -1.42, 26.27], [-3.43, -6.75, 28.73], [-1.9, -2.83, 29.02], [-4.3, 0.43, 7.38], [-6.45, -10.45, 6.65], [-6.45, -9.14, 8.96], [-8.6, -7.62, 9.08], [-4.3, 0.02, 11.23], [-6.45, -10.62, 11.17], [-6.46, -9.13, 13.35], [-8.61, -7.61, 13.35], [-4.3, -6.09, 15.5], [-2.15, 1.52, 15.5], [-6.46, -9.13, 17.66], [-4.3, -7.61, 17.66], [-4.3, 0.0, 19.81], [-2.15, 1.52, 19.81], [-6.46, -9.13, 21.96], [-8.61, -7.61, 21.96], [-4.43, -0.03, 24.09], [-6.47, -10.86, 23.92], [-6.48, -9.47, 26.03], [-8.66, -7.71, 26.21], [-4.33, -0.1, 28.57], [-2.28, 1.78, 28.57], [-4.3, -11.74, 7.38], [-10.76, -4.37, 6.65], [-10.75, -3.05, 8.96], [-4.3, -7.62, 9.08], [-4.3, -12.15, 11.23], [-10.76, -4.53, 11.17], [-10.76, -3.04, 13.35], [-4.3, -7.61, 13.35], [-8.61, 0.0, 15.5], [-10.76, -4.57, 15.5], [-10.76, -3.04, 17.66], [-8.61, -1.52, 17.66], [0.0, 0.0, 19.81], [-10.76, -4.57, 19.81], [-10.76, -3.04, 21.96], [-4.3, -7.61, 21.96], [-4.19, -12.18, 24.06], [-10.71, -4.55, 24.12], [-10.78, -3.06, 26.29], [-4.35, -7.64, 26.26], [-12.69, -6.02, 28.58], [-10.88, -3.73, 28.89], [-9.09, -5.45, 39.62], [-8.27, -7.33, 36.79], [-10.26, -7.38, 33.95], [-6.6, -7.33, 28.21], [-8.73, -1.89, 39.62], [-7.91, -3.77, 36.79], [-9.97, -3.72, 33.93], [-8.07, -3.85, 30.02], [-8.38, 1.66, 39.62], [-7.55, -0.22, 36.79], [-9.51, -0.09, 33.99], [-6.79, -0.14, 30.98], [-8.02, 5.21, 39.62], [-7.2, 3.33, 36.79], [-9.32, 3.56, 33.74], [-7.81, 3.36, 30.17], [-11.96, -3.42, 39.62], [-11.14, -5.3, 36.79], [-4.57, -11.3, 33.8], [-10.79, -5.7, 31.15], [-2.99, -5.95, 39.62], [-10.78, -1.74, 36.79], [-4.12, -7.71, 33.89], [-10.39, -1.86, 31.13], [-2.64, -2.4, 39.62], [-1.82, -4.28, 36.79], [-3.93, -4.08, 33.79], [-1.82, -4.68, 31.12], [-2.28, 1.15, 39.62], [-1.46, -0.73, 36.79], [-3.77, -0.51, 33.76], [-1.99, -0.47, 30.84], [-6.22, -7.48, 39.62], [-5.4, -9.35, 36.79], [-7.24, -9.2, 33.82], [-4.82, -9.43, 30.67], [-5.86, -3.92, 39.62], [-5.04, -5.8, 36.79], [-7.31, -5.7, 33.78], [-5.3, -6.15, 31.22], [-5.51, -0.37, 39.62], [-4.68, -2.25, 36.79], [-6.82, -2.33, 33.58], [-4.55, -2.79, 30.3], [-5.15, 3.18, 39.62], [-4.33, 1.3, 36.79], [-6.44, 1.58, 33.78], [-4.28, 2.74, 30.7]], "largest_force_eV_per_A": 0.076}, "notes_on_the_results": {"warnings": ["r²SCAN all but closes InAs's gap, so its edges are less sure.", "The Fermi level has reached r²SCAN's own conduction band, whose carriers hold it back, so the barriers are less sure. The edges are read just behind the relaxed atoms.", "A negative barrier's size isn't reliable, since the edges were corrected after the charge had settled, and the k-mesh misses the band's extremum. It means that there is little or no barrier, and that the other is about the gap.", "The joined cell has rearranged, moving an atom of As in InAs by 1.9 Å and an atom of Sm in Sm by 3.2 Å, and another search could end elsewhere.", "The crystals have begun to react or mix, and the values include that. These atoms have lost at least half of their shortest bonds to their own crystal, and are bonded to the other: 1 In of InAs (from As to Sm), 1 As of InAs (from In to Sm) and 1 Sm of Sm (from Sm to As).", "In the joined cell, through much of the slab of Sm, some distances between neighbours have changed by about 0.6 Å beyond any strain, so it may no longer have the structure that is named."]}, "run_times": ["structure search with the learned potential PET-MAD and D3 (158 atoms): 178 s on 16 vCPUs (Intel Xeon).", "r²SCAN+rVV10 potentials and edges of a bulk crystal in our DFT code (2 atoms): 4 s on 16 vCPUs (AMD EPYC).", "HSE06 band edges of a bulk crystal in our DFT code (2 atoms): 6 s on 16 vCPUs (AMD EPYC).", "r²SCAN+rVV10 relaxation of a slab in our DFT code, 2 runs (110 to 158 atoms): 258 to 2,230 s each on 16 vCPUs (AMD EPYC, Intel Xeon).", "r²SCAN+rVV10 single point of a slab in our DFT code (158 atoms): 666 s on 60 vCPUs (Intel Xeon).", "r²SCAN+rVV10 single point of a slab in our DFT code (110 atoms): 308 s on 16 vCPUs (AMD EPYC).", "r²SCAN+rVV10 relaxation of a slab in our DFT code (48 atoms): 186 s on 16 vCPUs (Intel Xeon).", "r²SCAN+rVV10 single point of a slab in our DFT code (48 atoms): 187 s on 16 vCPUs (Intel Xeon)."]}